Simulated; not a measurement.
{"material": "I4₁md NbAs(001) on I-42d SiO₂(001)", "family": "metals on semiconductors and insulators", "design": {"substrate": "SiO2 I-42d", "film": "NbAs", "fit": 1}, "method": "One abrupt interface between two stoichiometric slabs in vacuum, at 0 K, with the film strained to the substrate. The bulk runs that line the slabs up are on that build too, but HSE06's edges are from an earlier one, and keep the places that they have there against the middle of r²SCAN+rVV10's gap. Indices are on the axes of each space group's standard setting. Each crystal was relaxed beforehand in r²SCAN+rVV10 in VASP. The learned potential PET-MAD ranked its faces and endings, and with D3 chose the arrangement, and but for magnetic metals and some other magnets set the film's thinning and inner displacements and each slab's far face, which DFT holds as they are. On earlier builds of our DFT code (PAW, 480 eV, dipole correction), r²SCAN+rVV10 first relaxed up to 6 Å on each side of the interface, and the same atoms of each slab alone, for up to three pairs of endings. The reported pair is the one that then had the highest work of separation less the cost of its two cuts, which is the potential's less what the bare slabs gain in DFT. The (001) of NbAs is cut with its metal outermost. Wherever its bare slab's outer plane isn't yet wholly of As, the method starts that slab again with its outer bilayer slid and turned over, so that each Nb lies over an atom of As in the next bilayer, and each As over one of Nb. The film is then joined to the substrate again. PET-MAD, with D3, tries 48 placings of the two relaxed slabs as rigid bodies, and r²SCAN+rVV10 relaxes the best. That cell ends 0.23 J/m² above the first, so the first is reported. In the reported joined cell, NbAs's outer plane is still wholly of Nb. The other bare slab is the search's own, and may not be its lowest. Band edges are those of the unstrained bulk crystals in HSE06, plus any spin–orbit shift, lined up by the atoms' potentials in each slab's middle, and followed to the interface along any field there.", "check_against_measurements": {"summary": "The barriers were compared with published measurements on 249 pairs, whatever face was measured and with a pair's two barriers related by its measured gap, and were 0.45 eV off for electrons and 0.53 for holes (root mean square), with the largest misses on wide gaps. Their differences between two substrates under one metal beat predicting none, though for electrons only narrowly without the gaps of over 5 eV, but those between two metals on one substrate didn't: they were 0.44 eV off against 0.38, though 70% of those measured at 0.2 eV or more had the right sign. The works were compared with those of 62 pairs, mostly from liquid drops on ceramics or glass and then raised by 28% (the median by which the solid metals' calculated surface energies exceed their liquids' measured surface tensions), and were 0.76 J/m² too high on average, most of all on nitrides, SiC and diamond, and their differences were worse than predicting none (1.04 against 0.54 J/m²). The dipole is unchecked. Where two metals' barriers were calculated to differ by 0.65 eV or more, the measured difference was typically a third of that, so a ranking of metals is the calculation's, and may not hold in real contacts. The 25 electron barriers that were calculated at 0.6 eV or less, with 1.5 eV or more for holes, were 0.5 eV too low on average. About a fifth of the library was added after this comparison: most of its magnets, ordered alloys and semimetals, every crystal of over 24 atoms, and those with Pr, Nd or a noble gas. Eleven electron barriers with those metals, seven of them Cr's, were then 0.77 eV off, or 0.43 without Cr on BN, which was 2.2 eV too low. Three more were stopped unfinished.", "properties": {"electron barrier": {"bar": "missed, with an error in a change of substrate of 0.63 eV, against a bar of 0.40 and 1.31 for predicting no change", "least_change_taken_as_resolved": "0.65 eV"}, "hole barrier": {"bar": "missed, with an error in a change of substrate of 0.80 eV, against a bar of 0.40 and 1.71 for predicting no change", "least_change_taken_as_resolved": "0.8 eV"}}, "failed": {"a barrier's change between two metals on one substrate": "an error of 0.44 eV, against a bar of 0.40 and 0.38 for predicting no change", "work of separation": "an error in a change of 1.04 J/m², against a bar of 0.45 and 0.54 for predicting no change"}}, "known_limit": "Against measurements of liquid metals on crystals with a gap, this method's works of separation did worse than predicting no change. They are those of ideal, clean faces, and can be many times the measured ones, above all on diamond, SiC and nitrides. Our DFT code often warns that a k-mesh, which is shifted off Γ, lacks the crystal's symmetry. For 107 bulk crystals with that warning, the HSE06 gaps were within 0.1 eV of VASP's. Its effect on the slabs is untested.", "warnings": ["Nothing tests how far the two crystals would react in time, or whether this interface could be grown. Other faces, endings or oxygen contents can give very different values."], "caution": "Some of these results are doubtful; see the notes after them.", "substrate": {"formula": "SiO2", "space_group": "I-42d", "lattice_lengths_A": [4.886, 4.886, 7.298], "face": "(001)", "cells_in_the_ending": 1, "outer_planes_before_relaxing": "O, Si at 0.9 Å, O₂ at 1.8 Å, Si at 2.7 Å (the cut goes through a plane of O₂, and leaves it partly filled, with O)", "on_the_relaxed_bare_face": "each element's outermost atom lies at a depth of 0.0 Å for O and 0.8 Å for Si", "hse06_gap_eV": 7.83, "r2scan_rvv10_gap_without_spin_orbit_coupling_eV": 6.54, "spin_orbit_coupling_included": false, "bare_ionisation_energy_eV": null, "bare_electron_affinity_eV": null}, "film": {"formula": "NbAs", "space_group": "I4_1md", "lattice_lengths_A": [3.454, 3.454, 11.718], "face": "(001)", "cells_in_the_ending": 1, "outer_planes_before_relaxing": "Nb, As at 1.0 Å, Nb at 2.9 Å", "on_the_relaxed_bare_face": "each element's outermost atom lies at a depth of 0.0 Å for As and 1.0 Å for Nb", "note": "The lattice lengths are the unstrained crystal's, and the bare levels the strained film's.", "bare_work_function_eV": 4.46}, "fit": "2 cells of NbAs(001) on 1 of SiO₂(001), with [110] along [100], in 23.9 Å² and 46 atoms; the film is strained by +0.0% and +0.0% in the plane and +0.1% along its normal", "values": {"electron_barrier_eV": 3.21, "hole_barrier_eV": 4.62, "work_of_separation_J_per_m2": null, "shortest_distance_across_A": 2.17, "interface_dipole_eV": null}, "standard_errors": {}, "definitions": {"electron_barrier_eV": "The substrate's conduction edge less the Fermi level.", "hole_barrier_eV": "The Fermi level less the substrate's valence edge.", "work_of_separation_J_per_m2": "The energy to part the interface into two relaxed slabs, with the film still strained.", "shortest_distance_across_A": "The shortest distance between an atom of the substrate and one of the film.", "interface_dipole_eV": "How far joining raises the film's levels against the substrate's, from where a common vacuum level puts them."}, "search": ["SiO₂ ends, before relaxing and in one cell of its face, in O, Si at 0.9 Å, O₂ at 1.8 Å, Si at 2.7 Å (the cut goes through a plane of O₂, and leaves it partly filled, with O)", "NbAs ends, before relaxing and in one cell of its face, in Nb, As at 1.0 Å, Nb at 2.9 Å"], "other_endings": [], "bonding": "shortest distance across 2.17 Å (Nb–O, the film's atom first); contacts within 1.17 times their covalent radii and 0.7 Å of both atoms' shortest: Nb–O 12.6 per nm² at 2.17–2.41 Å, Nb–Si 8.4 per nm² at 2.66–2.89 Å", "structure": {"cell_A": [[4.886, 0.0, 0.0], [0.0, 4.886, 0.0], [0.0, 0.0, 43.2]], "symbols": "O Si O O Si O O Si O O Si O O Si O O Si O O Si O O Si O O Si O O Si O As Nb As Nb As Nb As Nb As Nb As Nb As Nb As Nb", "substrate_atoms": 30, "positions_from_the_learned_potential_A": [[2.18, 3.16, 7.41], [2.69, 4.27, 8.29], [4.2, 4.53, 8.71], [1.79, 0.42, 9.15], [0.33, 0.2, 9.83], [4.63, 1.56, 10.45], [0.55, 4.0, 11.01], [0.06, 2.61, 11.64], [1.2, 1.95, 12.57], [3.63, 2.93, 12.51], [2.44, 2.44, 13.47], [1.92, 3.66, 14.39], [2.97, 1.22, 14.39], [2.44, 4.89, 15.3], [3.66, 4.36, 16.21], [1.22, 0.53, 16.21], [0.0, 0.0, 17.12], [4.36, 1.22, 18.03], [0.53, 3.66, 18.03], [0.0, 2.44, 18.95], [1.23, 1.93, 19.85], [3.68, 2.93, 19.91], [2.47, 2.33, 20.78], [2.05, 3.42, 21.89], [2.94, 1.0, 21.57], [2.16, 4.87, 22.55], [3.07, 4.79, 23.95], [0.67, 0.56, 22.86], [4.73, 0.29, 24.27], [0.55, 3.67, 24.65], [0.89, 1.0, 35.79], [0.89, 3.44, 34.87], [2.11, 4.66, 32.87], [4.56, 4.66, 31.9], [0.88, 3.45, 29.94], [0.91, 1.02, 28.97], [2.23, 2.14, 26.97], [4.69, 2.26, 26.13], [3.33, 3.44, 35.79], [3.33, 1.0, 34.87], [4.56, 2.22, 32.87], [2.11, 2.22, 31.9], [3.34, 0.99, 29.95], [3.31, 3.42, 28.98], [4.5, 4.7, 27.12], [2.01, 4.59, 26.06]], "relaxed_positions_A": [[2.18, 3.16, 7.41], [2.69, 4.27, 8.29], [4.2, 4.53, 8.71], [1.79, 0.42, 9.15], [0.33, 0.2, 9.83], [4.63, 1.56, 10.45], [0.55, 4.0, 11.01], [0.06, 2.61, 11.64], [1.2, 1.95, 12.57], [3.63, 2.93, 12.51], [2.44, 2.44, 13.47], [1.92, 3.66, 14.39], [2.97, 1.22, 14.39], [2.44, 4.89, 15.3], [3.66, 4.36, 16.21], [1.22, 0.53, 16.21], [0.0, 0.0, 17.12], [4.36, 1.22, 18.03], [0.53, 3.66, 18.03], [0.0, 2.44, 18.95], [1.24, 1.92, 19.83], [3.68, 2.94, 19.9], [2.47, 2.34, 20.78], [2.02, 3.45, 21.85], [2.94, 1.02, 21.57], [2.17, 4.88, 22.55], [3.1, 4.75, 23.93], [0.7, 0.59, 22.9], [4.73, 0.31, 24.3], [0.57, 3.7, 24.71], [0.9, 1.03, 35.88], [0.9, 3.47, 34.95], [2.12, 4.69, 32.95], [4.57, 4.69, 31.98], [0.9, 3.47, 30.01], [0.92, 1.04, 29.05], [2.25, 2.19, 27.04], [4.72, 2.24, 26.12], [3.34, 3.47, 35.88], [3.34, 1.03, 34.95], [4.57, 2.25, 32.95], [2.12, 2.25, 31.98], [3.35, 1.02, 30.03], [3.33, 3.45, 29.05], [4.53, 4.71, 27.17], [2.05, 4.63, 26.09]], "largest_force_eV_per_A": 0.023}, "notes_on_the_results": {"warnings": ["SiO₂'s bare levels, and so the dipole, are those of its partly filled plane, and may be far from a real surface's. So may the line-up, where the crystals hardly bond.", "Alone, the slab of NbAs has rearranged, moving an atom of Nb by 2.1 Å. Its bare levels are that slab's, and the work is measured against it.", "The new slab is one more start, and not a search of the face's reconstructions, and the second joined cell is one more placing. A lower joined cell would have a higher work, and could have another line-up and dipole. The comparison with measurements had each search's own bare slabs and joined cell, so it doesn't test a work that is found this way."], "why_null": "Values of bare_ionisation_energy_eV, bare_electron_affinity_eV, work_of_separation_J_per_m2 and interface_dipole_eV that aren't known to be sound are left out."}, "run_times": ["structure search with the learned potential PET-MAD and D3 (46 atoms): 118 s on 16 vCPUs (AMD EPYC).", "r²SCAN+rVV10 potentials and edges of a bulk crystal in our DFT code (6 atoms): 6 s on 16 vCPUs (AMD EPYC).", "HSE06 band edges of a bulk crystal in our DFT code (6 atoms): 8 s on 16 vCPUs (AMD EPYC).", "r²SCAN+rVV10 relaxation of a slab in our DFT code, 3 runs (16 to 46 atoms): 45 to 137 s each on 16 vCPUs (Intel Xeon).", "r²SCAN+rVV10 single point of a slab in our DFT code, 3 runs (16 to 46 atoms): 38 to 145 s each on 16 vCPUs (Intel Xeon).", "r²SCAN+rVV10 single point of a slab in our DFT code, 2 runs (46 atoms): 50 to 124 s each on 16 vCPUs (AMD EPYC, Intel Xeon).", "r²SCAN+rVV10 single point of a slab in our DFT code, 3 runs (16 to 30 atoms): 29 to 50 s each on 8 vCPUs (AMD EPYC).", "potentials and band edges of a bulk crystal in our DFT code, in r²SCAN+rVV10 (6 atoms): 9 s on 16 vCPUs (AMD EPYC).", "r²SCAN+rVV10 relaxation of a slab in our DFT code, 2 runs (16 to 46 atoms): 54 to 317 s each on 8 vCPUs (AMD EPYC, Intel Xeon).", "search of a film's placings with the learned potential PET-MAD and D3 (46 atoms): 39 s on 16 vCPUs (Intel Xeon).", "HSE06 band edges of SiO₂, at listed points and over the zone, in our DFT code (6 atoms): 9 s on 16 vCPUs (AMD EPYC)."]}